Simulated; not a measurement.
{"formula": "CsTlSnS3", "space_group": "P-1", "property": "effective masses", "method": {"name": "r²SCAN+rVV10 without spin–orbit coupling or phonons, as the bare bands' conductivity masses, averaged over each edge's carriers at 300 K", "program": "The DFT code and BoltzTraP2 26.3.1", "known_error": "In our tests against HSE06 with spin–orbit coupling, r²SCAN's mean masses were 8% off for the electrons of 12 semiconductors and 13% off for the holes of nine, which were mostly too light."}, "notes": ["A carrier's mass is the harmonic mean over directions.", "The distance to the next band is the least at one k-point, among the states within 0.1 eV of the edge.", "Spin–orbit coupling on its heavy atoms can change the masses markedly.", "Coordinates of k are in the reciprocal axes of the conventional cell.", "The remaining notes are on the crystal's structure and ground state.", "The gap in r²SCAN+rVV10 is typically 20 to 30% too narrow, by our tests."], "values": {"electron_mass_mₑ": 1.3, "electron_masses_by_direction_mₑ": {"at 10° from a": 1.0, "at 18° from [01−1]": 1.1, "at 8° from [1−1−1]": 2.5}, "electron_density_of_states_mass_mₑ": 2.3, "effective_density_of_conduction_states_at_300_K_per_cm3": 8.7e+19, "conduction_bottom_at": "near k = (0, 0.01, 0.34)", "distance_to_the_next_conduction_band_eV": 0.33, "hole_mass_mₑ": 1.6, "hole_masses_by_direction_mₑ": {"at 14° from a": 1.0, "at 18° from [10−1]": 2.3, "at 15° from the normal to the ac plane": 2.3}, "hole_density_of_states_mass_mₑ": 1.6, "effective_density_of_valence_states_at_300_K_per_cm3": 5.1e+19, "valence_top_at": "zone-boundary point k = (0.5, 0.5, 0.5)", "distance_to_the_next_valence_band_eV": 0.28}, "structure": {"cell": {"a": 7.035, "b": 7.435, "c": 8.817, "alpha": 75.19, "beta": 67.4, "gamma": 65.79}, "sites": [["Cs", "2i", 0.2159, 0.4302, 0.1722], ["Tl", "2i", 0.4173, 0.8024, 0.3853], ["Sn", "2i", 0.128, 0.9511, 0.8018], ["S", "2i", 0.164, 0.1911, 0.5716], ["S", "2i", 0.2547, 0.9821, 0.0163], ["S", "2i", 0.3001, 0.6206, 0.7388]], "relaxed_in": "r²SCAN+rVV10", "starting_structure": "a guess, made by putting other elements into another crystal's structure, and relaxing or resizing it with learned potentials"}, "ground_state": {"method": "r²SCAN+rVV10", "program": "dft", "energy_above_hull_meV_per_atom": 9, "magnetic_order": "none"}, "run_times": {"this_property": ["r²SCAN+rVV10 single point with band energies, 5 runs (12 atoms, 36 k-points): from 12 s (bands at 280 k-points) to 26 s (bands at 320 k-points) on 16 vCPUs, summing to 95 s.", "r²SCAN+rVV10 single point with band energies (12 atoms, 36 k-points, bands at 1 k-point): 7 s on 4 vCPUs (AMD EPYC).", "BoltzTraP2, band interpolation and Boltzmann transport (12 atoms, 4 bands, 566 irreducible k-points): 5 s on 4 vCPUs (Intel Xeon).", "Together these used 26 vCPU-minutes."]}}